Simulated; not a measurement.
{"series": "Ordered monolayers: R = butyl; bare anatase TiO₂(101); 5.17 molecules per nm²", "what_changes": "the head", "about": "These values are gathered from the members' own records, and the series may have further members that aren't given here. A pair of members is compared in the methods that have both. The methods disagree on it if two put it in opposite orders, each by more than any stated margin, and it's otherwise too close to tell if one is within that margin. Signs are counted likewise. A percentage is null where the mean size is within the margin. Agreement between methods doesn't show that they're right.", "quantities": [{"quantity": "the energy of the equation, per molecule, in eV", "methods_and_checks": ["Plane-wave PAW DFT in VASP 6.6.1, at 0 K with no vibrations. rev-vdW-DF2 relaxed the structures, and r²SCAN+rVV10, optB88-vdW and BEEF-vdW are single points on those. These calculations missed our marks against measured monolayers, as their changes of work function are off by 69 to 87%, mostly too negative, and their energies are unchecked. A second, harder search of 55 random layers found a packing over 0.1 eV lower for 3 of them, by up to 0.3 eV (16%). It moved their changes of work function, which depend strongly on the packing, by about 0.14 eV (12%) on average, and by up to 1.6 eV."], "members": [{"member": "R–COOH → RCOO* + H*", "note": "Protons moved as it relaxed. In each cell the molecules have given 1 to the face, where by the equation they give 2. The values are of the relaxed structure.", "rev-vdW-DF2": -1.48, "r²SCAN+rVV10": -1.63, "optB88-vdW": -1.73, "BEEF-vdW": -1.1}, {"member": "R–NH₂ → RNH₂*", "rev-vdW-DF2": -1.36, "r²SCAN+rVV10": -1.48, "optB88-vdW": -1.58, "BEEF-vdW": -1.02}, {"member": "R–OH → RO* + H*", "note": "Protons moved as it relaxed. In each cell the molecules have given 1 to the face, where by the equation they give 2. The values are of the relaxed structure.", "rev-vdW-DF2": -1.18, "r²SCAN+rVV10": -1.3, "optB88-vdW": -1.4, "BEEF-vdW": -0.85}, {"member": "R–PO(OH)₂ → RPO₃H* + H*", "note": "Protons moved as it relaxed. In each cell the molecules have given 1 to the face, where by the equation they give 2. The values are of the relaxed structure.", "rev-vdW-DF2": -2.13, "r²SCAN+rVV10": -2.34, "optB88-vdW": -2.42, "BEEF-vdW": -1.48}, {"member": "R–SH → RS* + H*", "note": "Protons moved as it relaxed. In each cell the molecules have given 1 to the face, where by the equation they give 2. The values are of the relaxed structure.", "rev-vdW-DF2": -1.01, "r²SCAN+rVV10": -1.13, "optB88-vdW": -1.21, "BEEF-vdW": -0.59}, {"member": "R–SO₃H → RSO₃* + H*", "rev-vdW-DF2": -1.68, "r²SCAN+rVV10": -1.88, "optB88-vdW": -1.97, "BEEF-vdW": -1.16}], "agreement": {"margin": 0.1, "all methods": {"on_each_member's_sign": {"agree": 6, "disagree": 0}, "on_each_pair's_order": {"agree": 13, "disagree": 0, "too_close_to_tell": 2}}, "r²SCAN+rVV10 against rev-vdW-DF2": {"on_each_member's_sign": {"agree": 6, "disagree": 0}, "on_each_pair's_order": {"agree": 15, "disagree": 0}, "mean_difference": -0.153, "mean_absolute_difference_as_percent_of_the_mean_size": 10.4, "mean_absolute_difference_in_changes_between_members_as_percent_of_their_mean_size": 10.0}, "optB88-vdW against rev-vdW-DF2": {"on_each_member's_sign": {"agree": 6, "disagree": 0}, "on_each_pair's_order": {"agree": 15, "disagree": 0}, "mean_difference": -0.245, "mean_absolute_difference_as_percent_of_the_mean_size": 16.6, "mean_absolute_difference_in_changes_between_members_as_percent_of_their_mean_size": 9.6}, "BEEF-vdW against rev-vdW-DF2": {"on_each_member's_sign": {"agree": 6, "disagree": 0}, "on_each_pair's_order": {"agree": 13, "disagree": 0, "too_close_to_tell": 2}, "mean_difference": 0.44, "mean_absolute_difference_as_percent_of_the_mean_size": 29.9, "mean_absolute_difference_in_changes_between_members_as_percent_of_their_mean_size": 30.2}}}, {"quantity": "the change of work function, in eV", "methods_and_checks": ["Plane-wave PAW DFT in VASP 6.6.1, at 0 K with no vibrations. rev-vdW-DF2 relaxed the structures, and r²SCAN+rVV10, optB88-vdW and BEEF-vdW are single points on those. These calculations missed our marks against measured monolayers, as their changes of work function are off by 69 to 87%, mostly too negative, and their energies are unchecked. A second, harder search of 55 random layers found a packing over 0.1 eV lower for 3 of them, by up to 0.3 eV (16%). It moved their changes of work function, which depend strongly on the packing, by about 0.14 eV (12%) on average, and by up to 1.6 eV."], "members": [{"member": "R–COOH → RCOO* + H*", "note": "Protons moved as it relaxed. In each cell the molecules have given 1 to the face, where by the equation they give 2. The values are of the relaxed structure.", "rev-vdW-DF2": -1.55, "r²SCAN+rVV10": -1.56, "optB88-vdW": -1.55, "BEEF-vdW": -1.48}, {"member": "R–NH₂ → RNH₂*", "rev-vdW-DF2": -2.91, "r²SCAN+rVV10": -2.94, "optB88-vdW": -2.92, "BEEF-vdW": -2.89}, {"member": "R–OH → RO* + H*", "note": "Protons moved as it relaxed. In each cell the molecules have given 1 to the face, where by the equation they give 2. The values are of the relaxed structure.", "rev-vdW-DF2": -1.85, "r²SCAN+rVV10": -1.82, "optB88-vdW": -1.85, "BEEF-vdW": -1.79}, {"member": "R–PO(OH)₂ → RPO₃H* + H*", "note": "Protons moved as it relaxed. In each cell the molecules have given 1 to the face, where by the equation they give 2. The values are of the relaxed structure.", "rev-vdW-DF2": -1.51, "r²SCAN+rVV10": -1.49, "optB88-vdW": -1.51, "BEEF-vdW": -1.46}, {"member": "R–SH → RS* + H*", "note": "Protons moved as it relaxed. In each cell the molecules have given 1 to the face, where by the equation they give 2. The values are of the relaxed structure.", "rev-vdW-DF2": -1.38, "r²SCAN+rVV10": -1.35, "optB88-vdW": -1.39, "BEEF-vdW": -1.33}, {"member": "R–SO₃H → RSO₃* + H*", "rev-vdW-DF2": -0.91, "r²SCAN+rVV10": -0.82, "optB88-vdW": -0.91, "BEEF-vdW": -0.81}], "agreement": {"margin": 0.3, "all methods": {"on_each_member's_sign": {"agree": 6, "disagree": 0}, "on_each_pair's_order": {"agree": 11, "disagree": 0, "too_close_to_tell": 4}}, "r²SCAN+rVV10 against rev-vdW-DF2": {"on_each_member's_sign": {"agree": 6, "disagree": 0}, "on_each_pair's_order": {"agree": 11, "disagree": 0, "too_close_to_tell": 4}, "mean_difference": 0.0217, "mean_absolute_difference_as_percent_of_the_mean_size": 2.1, "mean_absolute_difference_in_changes_between_members_as_percent_of_their_mean_size": 6.4}, "optB88-vdW against rev-vdW-DF2": {"on_each_member's_sign": {"agree": 6, "disagree": 0}, "on_each_pair's_order": {"agree": 11, "disagree": 0, "too_close_to_tell": 4}, "mean_difference": -0.00333, "mean_absolute_difference_as_percent_of_the_mean_size": 0.2, "mean_absolute_difference_in_changes_between_members_as_percent_of_their_mean_size": 0.7}, "BEEF-vdW against rev-vdW-DF2": {"on_each_member's_sign": {"agree": 6, "disagree": 0}, "on_each_pair's_order": {"agree": 11, "disagree": 0, "too_close_to_tell": 4}, "mean_difference": 0.0583, "mean_absolute_difference_as_percent_of_the_mean_size": 3.5, "mean_absolute_difference_in_changes_between_members_as_percent_of_their_mean_size": 4.1}}}]}